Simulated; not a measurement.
{"formula": "Ba3CmSe7", "space_group": "Imm2", "property": "band gap", "method": {"name": "HSE06, without phonons or spin–orbit coupling", "program": "dft"}, "notes": ["HSE06 exaggerates a metal's splitting of the spins, and can make a half-metal of one that really has no such gap, or no moments.", "The calculation keeps the crystal's symmetry, so it could miss a gap that needs orbitals or charges to order, or atoms to pair.", "The remaining notes are on the crystal's structure and ground state.", "Nearly all the compounds of Cm from which the hull is built are copies of like elements' compounds, so a missing competing phase is likelier than usual."], "caution": "Some of these results are doubtful; see the notes after them.", "structure": {"cell": {"a": 5.782, "b": 12.414, "c": 9.551}, "sites": [["Ba", "2a", 0, 0, 0], ["Ba", "4d", 0, 0.2587, 0.2896], ["Cm", "2b", 0, 0.5, 0.9157], ["Se", "2a", 0, 0, 0.3522], ["Se", "4c", 0.2944, 0, 0.7017], ["Se", "4d", 0, 0.2646, 0.9448], ["Se", "4d", 0, 0.4048, 0.6164]], "relaxed_in": "r²SCAN+rVV10", "starting_structure": "a guess, made by putting other elements into another crystal's structure, with its cell estimated from like compounds, by learned potentials and a fit to DFT's volumes"}, "values": {"band_gap_eV": 0.0, "gap_of_one_spin_eV": 1.99}, "ground_state": {"method": "r²SCAN+rVV10", "program": "dft", "energy_above_hull_meV_per_atom": 77, "band_gap_eV": 0.0, "band_gap_with_spin_orbit_eV": 0.0, "magnetic_order": "ferromagnetic"}, "notes_on_the_results": {"notes": ["It is a half-metal in HSE06: the minority spin has a gap of 1.99 eV, with the Fermi level about 0.3 eV above the gap's lower edge.", "In r²SCAN+rVV10 it is a half-metal too.", "The remaining notes are on the crystal's structure and ground state.", "The ground state's Fermi level lies about 0.4 eV below a gap of about 0.8 eV, with 1 hole between them for every 11 atoms.", "r²SCAN+rVV10 can choose the wrong magnetic order in a metal."], "on_the_method": {"known_error": "In our tests HSE06 and r²SCAN disagreed on which magnets are half-metals, as on Co₂MnSi and Co₂FeSi, and we have no test of one spin's gap against measurement."}}, "run_times": {"this_property": ["HSE06 single point with band energies (11 atoms, 45 k-points, bands at 16 k-points, spin-polarised): 20 min on 16 vCPUs (Intel Xeon).", "HSE06 single point with band energies (11 atoms, 45 k-points, bands at 16 k-points, spin-polarised): 10 min on 32 vCPUs (Intel Xeon).", "PBEsol+U single point, 3 runs (11 atoms, 16 k-points, spin-polarised): 30 to 33 s each on 4 vCPUs (Intel Xeon), summing to 94 s.", "PBEsol+U search for the lowest filling of the orbitals (11 atoms, 16 k-points, spin-polarised, light settings): 20 s on 4 vCPUs (Intel Xeon).", "Together these used 11 vCPU-hours."]}}